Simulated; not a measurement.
{"film": "amorphous In–Hf–Zn oxide (In:Hf:Zn = 3:1:2)", "defect": "one H in an oxygen vacancy", "series": "Single H atoms in oxygen vacancies in amorphous In–Hf–Zn oxide (In:Hf:Zn = 3:1:2), from site to site", "method": "Plane-wave PAW DFT in our DFT code, at the one k-point (¼, ¼, ¼) and at the film's own fixed lattice. r²SCAN found the structures, with the middle of a smooth cutoff at 330 eV in the searches and then at 540 eV. HSE06, DD-PBE0 and HISS are single points at those structures, at 510 eV. DD-PBE0 has 1/ε∞ = 0.251 of exact exchange, by the film's calculated ε∞, and HISS is a double range-separated hybrid. An even number of electrons was relaxed without spin, and then tested for a lower magnetic state in r²SCAN, but in the hybrids only at saddles with a narrow gap. \"HSE06, relaxed\" is no single point, but has each structure converged again in HSE06. At each charge DFT relaxed starting structures about the site, and for a full shell that stayed there a learned potential proposed more. The lowest form at the site was taken, which needn't be the lowest in the cell. Where hops were searched, it then settled, step by step, into any lower minimum that it reaches with its electrons kept, either over less than 0.2 eV or, if that minimum is no hop away, by a way no higher than its lowest hop. Values are for the settled form unless they say otherwise. Only forms with the H on metal were searched, and a hydroxyl beside trapped electrons may lie lower, as one did by 1.1 eV in r²SCAN in a cell of amorphous SnO₂. Further electrons count as the defect's if a metal within 4.2 Å of the H has a good share of them, so their trap may be a new bond beside it. Some starts at −1 moved metals, an O or the H by 1 to 3 Å to make room for one, and how fast such a form arises is unknown. The learned potential followed up only the first round of those starts, and only where that gave a new or lower form. A hop moves an O or H by over 1.5 Å to another site, or changes what an H is bonded to. It keeps any trapped electrons at every minimum and saddle on its way, and in r²SCAN has a barrier back of at least 0.15 eV. Its barrier is r²SCAN's highest saddle over the start, with no zero-point energy or correction for images. Where it has several, those within 0.1 eV of that one were tested too, and some lower ones, as where its prefactor is large. Its rate adds the waiting time over any of them that lengthens the wait by a quarter or more in some method. An untested one may still be the slowest. A rate is along that one way, and counts no time in any minimum but the start. A hop's end may fall further. A single hop may be undone, so these aren't the activation energies of diffusion. Climbing-image nudged elastic bands (NEBs) ran towards the likeliest neighbouring minima. A saddle was sought at each hump, and any that converged was relaxed down both sides, until saddles, or NEBs with no hump, joined the two ends, or a few rounds had run. The lowest hops found are given, with each sort of end in turn. Rates are from harmonic transition-state theory with quantum modes and no thermal expansion, times Skodje and Truhlar's tunnelling factor for a parabolic barrier. A prefactor is one saddle's rate divided by exp(−barrier/kT), so it includes the zero-point energy, which the barrier leaves out. Every method's rate has r²SCAN's prefactor, in which any other mode within 15 cm⁻¹ of zero counts as 15. The modes are the whole cell's, at the lower cutoff. Structures and charges are r²SCAN's. A metal counts as bonded to O and to H within 2.65 and 2.45 Å for In, 2.75 and 2.45 Å for Hf and 2.5 and 2.25 Å for Zn. A bond to O is broken or made if it passes that by 0.15 Å on both sides. Coordinates are in Å from the O, the vacant site, the H or the middle of two H.", "film's_making": "The film is modelled by 6 cubic and periodic cells of 145 atoms, with no surface and no hydrogen of their own. They're fully oxidised (In at +3, Hf at +4, Zn at +2), so no cation dopes them, and they have no carriers. A learned potential cooled each from a melt, at 30 K/ps from 1,900 to 700 K, at no pressure. Its cations began mixed at random, and cells so small can't show whether they would separate. 1 more of this film's cells was dropped for beginning to crystallise. r²SCAN relaxed the cells to zero pressure, though a cube keeps a shear stress, mostly of 1 to 2 GPa, and aged them: it put a vacancy (neutral, and +2) or a proton at each O, or a hydride beside each metal atom, relaxed, undid that and relaxed again, and kept forms that were over 0.04 eV lower with no O–O or metal–metal bond. A wider search can still find lower ones. A sputtered or ALD film isn't made so, and its structure may differ.", "known_errors": "A random sample of defects was repeated, across some tens of amorphous oxides of In or Sn with various other cations. At the same structures, 55 r²SCAN barriers differed in VASP by 0.04 eV (root mean square; 5% of their mean). Against the RPA at the same structures, 227 barriers differed by 14% of their mean in r²SCAN, 8% in HSE06, 7% in DD-PBE0 and 18% in HISS (root mean squares). On average r²SCAN's were 7% lower, and HISS's 7% higher. The following tests are of the same methods in amorphous In–Ga–Zn oxides, and not in this film. At 34 sites r²SCAN's search was repeated with twice the effort and another seed. Of their 50 lowest barriers, 37 stayed within 0.05 eV. The rest moved by a median of 24%, and three several-fold, mostly as the defect began in another form. At the full cutoff and with opposite finite differences, 12 hops' r²SCAN prefactors moved by 0.08 of a decade (root mean square; 20%), but the harmonic approximation itself wasn't tested. Converged again in cells eight times as large, in r²SCAN at the lower cutoff, 61 barriers moved by 0.10 eV (root mean square; 12% of their mean), and most where the defect rearranges the film widely. Nine more had saddles whose filled level lay over r²SCAN's conduction edge or within 0.3 eV of it, and at least four of those ionised. Even with their electrons kept at the defect, the nine fell by 25% on average (17% in HSE06 at those structures), and two by over 75%.", "lab_check": "Nothing that this method gives for defects in this film has been checked against measurements. Against six measured amorphous oxides with Sn or Mg, HSE06's gaps were on average 31% too narrow, and HISS's and DD-PBE0's 12 and 15% off (root mean squares). What follows is of the same method in oxides of In, Ga and Zn alone. We found no measured barrier or rate that is known to be this defect's, so these values are unchecked. Models of films' anneals and transistors' drift that were built on like calculations have missed their tests against measurements.", "cell": {"atoms": "In30 Hf10 Zn20 O85", "side_Å": 12.29, "film's_density_g/cm³": 7.16}, "site": "cell 3, site 78 (In3), an O that was chosen at random, apart from its cell's others, but its defect then led to a lower form of the cell, in which it needn't be a typical one", "charges": [{"charge": "+1", "start": {"vacant_O_site_in_the_perfect_film": {"its_metals_(and_how_many_O_each_has)": "In at 1.99 Å (4 O), In at 2.11 Å (6 O), In at 2.21 Å (6 O)", "Bader_charge_e": -1.27, "electron's_potential_energy_over_the_mean_at_O_eV": 0.19}, "hydrogen_is": "H on metal", "hydrogen": [{"nearest_O_Å": 2.825, "its_metals": "In at 1.74 Å (3 O), In at 2.31 Å (5 O)", "Bader_charge_e": -0.39}]}, "search": "36 relaxations at neighbouring places, 20 NEBs and 22 saddles", "hops": [{"hop": "the O about the H rearrange", "saddles_on_the_way": 2, "at_the_highest": "a rearrangement on the way", "H_moves_Å": [0.66], "film's_change": {"furthest_move": "O by 1.75 Å", "move_over_0.5_Å": "6 O and 2 Zn", "bonds_broken": "2 In–O, 1 Hf–O and 3 Zn–O", "bonds_made": "3 In–O, 1 Hf–O and 2 Zn–O"}, "saddle": {"its_unstable_mode_moves_most": "O", "hydrogen": [{"nearest_O_Å": 2.767, "its_metals": "In at 1.74 Å (3 O), In at 2.26 Å (5 O)", "Bader_charge_e": -0.38}], "moving_O's_metals": "Zn at 1.79 Å (3 O), In at 2.02 Å (5 O)", "atoms_within_3.5_Å_of_the_moving_O_xyz": "O 0.00 0.00 0.00; Zn -0.77 -0.51 1.54; In -0.68 0.31 -1.87; O 0.96 1.68 2.02; O 1.33 0.97 -2.37; In -0.61 2.74 0.71; O -0.77 2.42 -1.42; In 2.47 1.52 -0.65; H -0.60 -2.49 -1.59; O 3.17 -0.04 0.42; O -2.74 -0.51 -1.62; In 0.99 -3.06 -1.17", "imaginary_wavenumber_cm⁻¹": 127}, "end": {"hydrogen_is": "H on metal", "hydrogen": [{"nearest_O_Å": 2.504, "its_metals": "In at 1.82 Å (4 O), In at 2.13 Å (5 O)", "Bader_charge_e": -0.41}]}, "end_over_the_start_eV": {"r²SCAN": -0.32, "HSE06": -0.24, "DD-PBE0": -0.24, "HISS": -0.09, "HSE06, relaxed": -0.24}, "barrier_eV": {"HSE06": 0.52, "DD-PBE0": 0.52, "HISS": 0.63, "HSE06, relaxed": 0.51}, "barrier's_range_across_methods": {"eV": 0.21, "percent_of_their_mean": 40}, "zero-point_change_eV": -0.03, "rates": {"100 °C": {"prefactor_THz": 32.0, "log10_of_the_rate_per_second": {"r²SCAN": 7.8, "HSE06": 6.5, "DD-PBE0": 6.5, "HISS": 5.0, "HSE06, relaxed": 6.6}, "range_in_decades": 2.8, "H's_rate_over_D's": 1.0}, "250 °C": {"prefactor_THz": 30.0, "log10_of_the_rate_per_second": {"r²SCAN": 9.4, "HSE06": 8.5, "DD-PBE0": 8.5, "HISS": 7.4, "HSE06, relaxed": 8.5}, "range_in_decades": 2.0, "H's_rate_over_D's": 1.0}, "400 °C": {"prefactor_THz": 29.0, "log10_of_the_rate_per_second": {"r²SCAN": 10.3, "HSE06": 9.6, "DD-PBE0": 9.6, "HISS": 8.7, "HSE06, relaxed": 9.6}, "range_in_decades": 1.6, "H's_rate_over_D's": 1.0}}}, {"hop": "from H on metal to a hydroxyl", "saddles_on_the_way": 1, "H_moves_Å": [2.59], "film's_change": {"furthest_move": "O by 0.60 Å", "move_over_0.5_Å": "2 O"}, "saddle": {"its_unstable_mode_moves_most": "H", "hydrogen": [{"nearest_O_Å": 1.488, "its_metals": "In at 1.89 Å (3 O), In at 2.36 Å (5 O)", "Bader_charge_e": -0.02}], "atoms_within_3.5_Å_of_the_moving_H_xyz": "H 0.00 0.00 0.00; O -1.16 -0.85 -0.38; In 1.73 0.58 0.49; In -2.09 1.10 0.11; Zn -0.07 -1.72 -1.89; O 2.38 -1.44 0.85; In 0.70 -2.66 1.30; O -2.27 0.38 2.05; O 0.62 -0.23 -3.08; Zn -0.26 1.48 -2.81; O -2.06 1.49 -2.07; O 0.43 -3.21 -0.72; O -0.16 -1.68 2.96; Zn -2.67 -2.17 -0.25", "imaginary_wavenumber_cm⁻¹": 968}, "end": {"hydrogen_is": "a hydroxyl", "hydrogen": [{"nearest_O_Å": 0.973, "next_O_Å": 2.23, "between_those_O_Å": 3.16, "nearest_O's_metals": "Zn at 2.02 Å (4 O), Zn at 2.20 Å (4 O), In at 2.32 Å (5 O)", "Bader_charge_e": 0.55}], "trapped_electrons": {"of_the_highest_filled_level": "In with 3 O has 35% (and gains 0.94 e), In with 5 O has 5% (and gains 0.15 e)", "closest_of_those_metals": "In–In at 3.63 Å, against 3.73 in the perfect film"}}, "end_over_the_start_eV": {"r²SCAN": -0.29, "HSE06": -0.4, "DD-PBE0": -0.4, "HISS": -0.33, "HSE06, relaxed": -0.4}, "barrier's_range_across_methods": {"eV": 0.11, "percent_of_their_mean": 14}, "zero-point_change_eV": -0.04, "rates": {"100 °C": {"prefactor_THz": 25.0, "log10_of_the_rate_per_second": {"r²SCAN": 3.3, "HSE06": 3.3, "DD-PBE0": 3.2, "HISS": 1.8, "HSE06, relaxed": 3.3}, "range_in_decades": 1.5, "H's_rate_over_D's": 2.5}, "250 °C": {"prefactor_THz": 14.0, "log10_of_the_rate_per_second": {"r²SCAN": 6.0, "HSE06": 5.9, "DD-PBE0": 5.8, "HISS": 4.9, "HSE06, relaxed": 5.9}, "range_in_decades": 1.1, "H's_rate_over_D's": 1.9}, "400 °C": {"prefactor_THz": 10.0, "log10_of_the_rate_per_second": {"r²SCAN": 7.4, "HSE06": 7.4, "DD-PBE0": 7.4, "HISS": 6.6, "HSE06, relaxed": 7.4}, "range_in_decades": 0.8, "H's_rate_over_D's": 1.7}}}, {"hop": "from H on metal to a hydroxyl", "saddles_on_the_way": 1, "H_moves_Å": [2.91], "film's_change": {"furthest_move": "O by 0.45 Å", "bonds_broken": "1 In–O"}, "saddle": {"its_unstable_mode_moves_most": "H", "hydrogen": [{"nearest_O_Å": 1.509, "its_metals": "In at 1.86 Å (3 O)", "Bader_charge_e": 0.02}], "imaginary_wavenumber_cm⁻¹": 928}, "end": {"hydrogen_is": "a hydroxyl", "hydrogen": [{"nearest_O_Å": 0.972, "next_O_Å": 2.31, "between_those_O_Å": 2.83, "nearest_O's_metals": "Zn at 1.99 Å (4 O), Zn at 2.19 Å (4 O), Hf at 2.47 Å (6 O)", "Bader_charge_e": 0.57}], "trapped_electrons": {"of_the_highest_filled_level": "In with 3 O has 34% (and gains 0.94 e), In with 5 O has 6% (and gains 0.17 e)", "closest_of_those_metals": "In–In at 3.44 Å, against 3.73 in the perfect film"}}, "end_over_the_start_eV": {"r²SCAN": -0.09, "HSE06": -0.14, "DD-PBE0": -0.13, "HISS": 0.01, "HSE06, relaxed": -0.14}, "barrier_eV": {"HSE06": 1.16, "DD-PBE0": 1.17, "HISS": 1.3, "HSE06, relaxed": 1.16}, "barrier's_range_across_methods": {"eV": 0.19, "percent_of_their_mean": 16}, "zero-point_change_eV": -0.02, "rates": {"100 °C": {"prefactor_THz": 16.0, "log10_of_the_rate_per_second": {"r²SCAN": -1.8, "HSE06": -2.4, "DD-PBE0": -2.6, "HISS": -4.4, "HSE06, relaxed": -2.4}, "range_in_decades": 2.6, "H's_rate_over_D's": 2.2}, "250 °C": {"prefactor_THz": 10.0, "log10_of_the_rate_per_second": {"r²SCAN": 2.3, "HSE06": 1.8, "DD-PBE0": 1.7, "HISS": 0.5, "HSE06, relaxed": 1.8}, "range_in_decades": 1.9, "H's_rate_over_D's": 1.8}, "400 °C": {"prefactor_THz": 8.2, "log10_of_the_rate_per_second": {"r²SCAN": 4.6, "HSE06": 4.2, "DD-PBE0": 4.1, "HISS": 3.2, "HSE06, relaxed": 4.2}, "range_in_decades": 1.4, "H's_rate_over_D's": 1.6}}}]}], "note_on_the_runs": "A run of rough relaxations has up to four, with the time of all and the steps of the longest.", "run_times": ["rough r²SCAN relaxations of a search, in our DFT code, 9 runs (145 atoms): 405 to 718 s each on 4 vCPUs (AMD EPYC, Intel Xeon).", "rough r²SCAN bands, with their saddles and descents, in our DFT code, 20 runs (145 atoms): 543 to 2,776 s each on 4 vCPUs (AMD EPYC, Intel Xeon).", "r²SCAN saddle search and single point, in our DFT code, 3 runs (145 atoms): 316 to 1,167 s each on 8 vCPUs (Intel Xeon).", "single points in HSE06, DD-PBE0, HISS, with the search for lower states, in our DFT code, 6 runs (145 atoms): 45 to 67 s each on one H100.", "HSE06 saddle search and single point, in our DFT code, 3 runs (145 atoms): 31 to 37 s each on one H100.", "r²SCAN relaxation and single point, in our DFT code, 3 runs (145 atoms): 220 to 699 s each on 8 vCPUs (AMD EPYC, Intel Xeon).", "HSE06 relaxation and single point, in our DFT code, 3 runs (145 atoms): 25 to 35 s each on one H100.", "the whole cell's rough r²SCAN force constants, by finite differences, in our DFT code, 4 runs (145 atoms): 149 to 159 s each on one H100."]}